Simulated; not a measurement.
{"formula": "Ti3SnO7", "space_group": "P2_1/m", "property": "effective masses", "method": {"name": "r²SCAN without spin–orbit coupling or phonons, as the bare bands' conductivity masses, averaged over each edge's carriers at 300 K", "program": "The DFT code and BoltzTraP2 26.3.1"}, "notes": ["A carrier's mass is the harmonic mean over directions.", "The distance to the next band is the least at one k-point, among the states within 0.1 eV of the edge.", "Values are capped at 50 mₑ. A heavier mass is only rough, and the interpolation's noise can make it far too light.", "Coordinates of k are in the reciprocal axes of the conventional cell.", "The remaining notes are on the crystal's structure and ground state.", "The gap in r²SCAN is typically 20 to 30% too narrow, by our tests."], "caution": "Some of these results are doubtful; see the notes after them.", "values": {"electron_mass_mₑ": 3.5, "electron_masses_by_direction_mₑ": {"along b": 1.3, "at 2° from the normal to the bc plane": 15, "at 2° from c": "over 50"}, "electron_density_of_states_mass_mₑ": 5.8, "effective_density_of_conduction_states_at_300_K_per_cm3": 3.5e+20, "conduction_bottom_at": "Γ", "distance_to_the_next_conduction_band_eV": 0.02, "hole_mass_mₑ": 3.0, "hole_masses_by_direction_mₑ": {"along b": 1.3, "along a": 5.5, "normal to the ab plane": "over 50"}, "hole_density_of_states_mass_mₑ": 6.6, "effective_density_of_valence_states_at_300_K_per_cm3": 4.2e+20, "valence_top_at": "near k = (0.48, 0.45, −0.42)", "distance_to_the_next_valence_band_eV": 0.0}, "structure": {"cell": {"a": 6.561, "b": 3.779, "c": 10.748, "beta": 97.94}, "sites": [["Ti", "2e", 0.0485, 0.25, 0.3951], ["Ti", "2e", 0.1942, 0.25, 0.0649], ["Ti", "2e", 0.7497, 0.25, 0.156], ["Sn", "2e", 0.5007, 0.25, 0.6385], ["O", "2e", 0.0688, 0.25, 0.2169], ["O", "2e", 0.2397, 0.25, 0.8818], ["O", "2e", 0.3422, 0.25, 0.4505], ["O", "2e", 0.458, 0.25, 0.1235], ["O", "2e", 0.7484, 0.25, 0.3271], ["O", "2e", 0.8567, 0.25, 0.9806], ["O", "2e", 0.9684, 0.25, 0.5727]], "relaxed_in": "r²SCAN", "starting_structure": "a guess, made by putting other elements into another crystal's structure, and relaxing or resizing it with learned potentials"}, "ground_state": {"method": "r²SCAN", "program": "dft", "energy_above_hull_meV_per_atom": 36, "magnetic_order": "none"}, "notes_on_the_results": {"notes": ["Electrons, whose edge lies at Γ: 1.28 mₑ along b, 14.7 at 2° from the normal to the bc plane and 91 at 2° from c, with a harmonic mean of 3.50. Their density-of-states mass, with all bands and valleys, is 5.84 mₑ. At the edge's own wavevector, the next band lies 0.11 eV higher. Among the states within 0.1 eV of the edge, that vertical distance falls to about 0.02 eV.", "Holes, whose edge lies at a point near k = (0.48, 0.45, −0.42): 1.27 mₑ along b, 5.50 along a and 57 normal to the ab plane, with a harmonic mean of 3.03. Their density-of-states mass, with all bands and valleys, is 6.56 mₑ. At the edge's own wavevector, the next band lies 0.11 eV lower. Among the states within 0.1 eV of the edge, that vertical distance falls to zero."], "on_the_method": {"known_error": "We have no test on bands as narrow as its electrons' and holes', whose masses depend strongly on the functional, and whose real carriers often hop as small polarons."}}, "run_times": {"this_property": ["r²SCAN single point with band energies, 6 runs (22 atoms, 36 k-points): from 7 s (bands at 59 k-points) to 21 s (bands at 285 k-points) on 16 vCPUs, summing to 89 s.", "r²SCAN single point with band energies (22 atoms, 36 k-points, bands at 1 k-point): 8 s on 4 vCPUs (AMD EPYC).", "BoltzTraP2, band interpolation and Boltzmann transport (22 atoms, 7 bands, 733 irreducible k-points): 33 s on 4 vCPUs (AMD EPYC).", "Together these used 26 vCPU-minutes."]}}